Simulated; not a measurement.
{"material": "amorphous Ge₂₇Si₁₄Sb₁₁Se₄₈", "family": "chalcogenide glasses", "design": {"Ge": 27, "As": 0, "Sb": 11, "Si": 14, "Ga": 0, "chalcogens": {"Se": 100}}, "nominal_atomic_percent": {"Ge": 27, "Si": 14, "Sb": 11, "Se": 48.0}, "method": "One small cell of this glass, which a learned potential quenched from the melt. r²SCAN-D3 in the DFT code relaxed the atoms without spin, in a cell whose volume the potential had set, and HSE06 was run on the result. A gap lies between a cell's highest filled and lowest empty levels at Γ. The gap without tail states leaves about four orbitals per hundred atoms out of each band. The formation energy is from the elements' crystals, with no correction. The quench is many orders of magnitude faster than any real melt's, and the glass has no hydrogen or pores, so a deposited film may be denser or lighter. This composition may crystallise or unmix when it is really melted. In tests r²SCAN-D3 lowered the potential's resting cells by 20 to 75 meV/atom, so the potential's structures are approximate.", "check_against_measurements": "None of these values has been checked against measurements.", "atoms_in_the_cell": {"Ge": 22, "Sb": 10, "Se": 39, "Si": 11}, "shows_crystalline_order": false, "formation_energy_ev_per_atom": -0.165, "r2scan_gap_ev": 0.638, "r2scan_gap_without_tail_states_ev": 1.537, "hse06_gap_ev": 0.961, "hse06_gap_without_tail_states_ev": 1.927, "relaxation": {"converged": true, "steps": 12, "energy_change_ev": -1.486, "largest_force_left_ev_per_angstrom": 0.056}, "structure_from_the_learned_potential": {"cubic_cell_side_angstrom": 13.394, "positions_angstrom": {"Ge": [[7.453, 7.929, 9.307], [3.276, 10.134, 8.91], [9.133, 4.718, 13.335], [10.534, 2.03, 6.692], [8.081, 13.171, 0.478], [5.699, 1.127, 11.119], [9.685, 1.192, 10.669], [2.75, 8.823, 6.81], [0.147, 0.564, 12.691], [9.875, 7.894, 8.881], [11.046, 10.598, 0.534], [10.426, 2.681, 12.561], [2.044, 7.415, 2.153], [2.224, 4.36, 11.513], [10.138, 1.134, 1.09], [11.017, 9.943, 9.773], [7.977, 4.646, 10.213], [12.585, 3.802, 11.704], [8.572, 12.554, 11.546], [8.739, 5.501, 2.322], [11.194, 0.458, 8.773], [7.604, 13.316, 6.18]], "Sb": [[3.444, 6.24, 6.844], [6.528, 7.82, 11.813], [11.004, 4.714, 6.358], [9.339, 10.052, 11.896], [7.174, 8.133, 5.657], [0.191, 8.655, 5.946], [10.066, 7.983, 6.22], [6.634, 5.018, 12.432], [0.416, 4.854, 5.72], [10.492, 10.896, 5.871]], "Se": [[11.814, 12.794, 1.352], [0.941, 11.009, 2.688], [6.545, 0.466, 3.752], [13.045, 11.103, 6.425], [3.581, 5.757, 2.931], [2.469, 12.501, 8.967], [6.787, 5.676, 8.314], [6.393, 1.433, 0.118], [2.124, 12.125, 12.715], [12.504, 12.48, 10.897], [8.015, 2.517, 6.299], [12.885, 9.235, 13.163], [7.38, 10.43, 4.474], [3.293, 3.304, 0.131], [7.725, 2.283, 9.718], [4.169, 7.378, 10.661], [10.816, 4.358, 3.552], [0.873, 2.262, 10.767], [10.512, 6.487, 12.372], [1.028, 2.715, 2.926], [1.184, 5.843, 8.0], [3.698, 9.563, 4.721], [4.251, 3.111, 5.164], [6.482, 12.268, 10.504], [2.839, 13.324, 4.589], [10.393, 9.451, 2.557], [1.218, 9.413, 10.103], [6.819, 4.202, 3.102], [0.873, 2.447, 6.593], [9.869, 11.719, 8.36], [3.965, 3.698, 9.805], [7.132, 7.559, 2.216], [5.414, 0.104, 7.24], [7.043, 10.901, 0.927], [6.428, 9.445, 7.808], [11.72, 4.478, 9.399], [0.529, 5.859, 1.132], [11.145, 0.833, 4.696], [3.046, 8.773, 0.446]], "Si": [[1.641, 9.138, 3.811], [10.106, 5.848, 10.198], [4.781, 0.897, 5.235], [7.818, 2.405, 4.012], [10.013, 2.211, 3.266], [1.207, 11.609, 10.607], [1.342, 10.272, 0.564], [2.148, 4.388, 1.785], [4.583, 5.758, 9.129], [8.115, 9.589, 2.475], [2.229, 2.115, 4.798]]}}, "structure_relaxed_by_dft": {"cubic_cell_side_angstrom": 13.394, "positions_angstrom": {"Ge": [[7.52, 7.863, 9.257], [3.586, 10.399, 9.199], [9.126, 4.492, 13.11], [10.327, 2.001, 6.8], [8.103, 13.109, 0.323], [5.531, 1.004, 11.228], [9.747, 1.147, 10.574], [2.806, 9.148, 7.018], [0.207, 0.863, 12.713], [9.957, 7.891, 8.849], [11.125, 10.641, 0.5], [10.606, 2.47, 12.561], [2.133, 7.547, 2.126], [2.273, 4.282, 11.369], [10.089, 0.962, 1.097], [11.304, 9.959, 9.754], [7.863, 4.498, 10.154], [12.657, 3.955, 11.625], [8.631, 12.485, 11.454], [8.694, 5.261, 2.106], [11.437, 0.356, 8.79], [7.564, 13.269, 6.215]], "Sb": [[3.105, 6.464, 7.001], [6.532, 7.778, 11.784], [10.761, 4.607, 6.215], [9.505, 10.024, 11.838], [7.288, 7.955, 5.634], [0.294, 8.78, 6.056], [10.181, 7.98, 6.16], [6.533, 4.924, 12.366], [0.264, 4.899, 5.973], [10.417, 10.912, 5.892]], "Se": [[11.857, 12.76, 1.415], [0.933, 11.026, 2.783], [6.496, 0.416, 3.784], [12.962, 11.24, 6.233], [3.669, 5.861, 2.791], [2.538, 12.759, 9.172], [6.697, 5.658, 8.315], [6.384, 1.305, 0.177], [2.185, 12.327, 12.835], [12.532, 12.527, 11.086], [7.841, 2.503, 6.291], [13.031, 9.384, 13.167], [7.321, 10.232, 4.407], [3.136, 3.156, 0.099], [7.643, 2.114, 9.729], [4.162, 7.255, 10.781], [10.679, 4.351, 3.454], [0.833, 2.242, 10.641], [10.322, 6.405, 12.209], [0.927, 3.121, 3.038], [0.883, 5.942, 8.259], [3.808, 9.514, 4.772], [4.237, 3.152, 5.189], [6.465, 12.259, 10.543], [2.746, 0.055, 4.445], [10.541, 9.466, 2.556], [1.48, 9.559, 10.31], [6.758, 4.214, 3.08], [0.835, 2.431, 6.591], [9.866, 11.662, 8.425], [4.005, 3.61, 9.624], [7.433, 7.407, 2.186], [5.297, 13.315, 7.151], [7.107, 10.977, 1.097], [6.376, 9.254, 7.728], [11.525, 4.158, 9.38], [0.658, 6.043, 0.961], [10.97, 0.785, 4.778], [3.203, 9.01, 0.512]], "Si": [[1.734, 9.174, 3.899], [10.031, 5.734, 10.027], [4.676, 0.908, 5.245], [7.73, 2.391, 4.003], [9.925, 2.059, 3.262], [1.275, 11.746, 10.69], [1.455, 10.441, 0.646], [2.209, 4.495, 1.649], [4.448, 5.738, 9.1], [8.278, 9.58, 2.46], [2.154, 2.243, 4.755]]}}, "run_times": ["a learned potential's quench at 0.5 K/ps in LAMMPS, 4 melts to a run, 4 runs (400 atoms): 5,257 to 5,336 s each on 4 vCPUs (Intel Xeon).", "a learned potential's quench of 6 small cells in LAMMPS (77 atoms): 269 s on 4 vCPUs (AMD EPYC).", "r²SCAN-D3 relaxation, 6 runs (77 to 82 atoms): 89 to 536 s each on 16 vCPUs (AMD EPYC, Intel Xeon).", "r²SCAN-D3 single point, 6 runs (77 to 82 atoms): 10 to 33 s each on 16 vCPUs (AMD EPYC, Intel Xeon).", "HSE06 single point, 6 runs (77 to 82 atoms): 26 to 66 s each on 16 vCPUs (AMD EPYC, Intel Xeon)."]}